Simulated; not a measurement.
{"subject": "Segregation of In to the Σ7 (321)[-111] symmetric tilt boundary of Mo (bcc)", "series": ["Guests at the Σ7 (321)[-111] symmetric tilt boundary of Mo (bcc), in which the guest changes", "In at the grain boundaries of Mo (bcc), in which the boundary changes", "In at the Σ7 (321)[-111] symmetric tilt boundary of bcc metals, in which the host changes"], "method": "Plane-wave PAW r²SCAN, at a cutoff of 450 eV, with no spin–orbit coupling, zero-point energy or entropy. The periodic cell has 150 sites and one guest for every 0.93 nm² of the boundary, 9.3 Å from its images. Its size is fixed, and its second boundary, whose atoms are held, is 12.9 Å away. The learned potential PET-MAD proposed forms at the boundary from 24 starts. r²SCAN relaxed 6 of those forms, mostly the likeliest to be lowest. The perfect crystal, in a cell of 128 sites, was searched likewise. The starts had the guest both on sites and in holes, and an atom that it replaces goes to the perfect crystal. A guest beside a vacancy wasn't tried, and a large one may lie lower there. Relaxations ran to 0.015 eV/Å, looser than the program's default, on 4 k-points with a Gaussian smearing of 0.25 eV. Each energy is a single point on 26 k-points, at a smearing of 0.15 eV, with a search for lower electronic states, extrapolated to no smearing. In those the program solves a few k-points and interpolates to the rest, which isn't its default, and the search's trials take a coarser mesh. The other cells' meshes are about as dense. The other methods are such single points on r²SCAN's lowest structures, scaled to their own volume of Mo: PBEsol (300 eV, lengths × 0.9932) and RPBE (300 eV, lengths × 1.008). Neighbours are an element's atoms up to 1.25 times as far as its nearest. A segregation energy is a form's energy less that of the guest's lowest form in the perfect crystal, so a negative one means that the boundary binds it. Whether the guest would dissolve or precipitate isn't tested.", "known_errors": "In our tests on 14 cases in metals, twice the area moved the lowest segregation energy by 0.04 eV on average (6% of the mean size, and at most 0.20 eV), and the change in the work of separation by 0.05 eV on average (5% of the mean size, and at most 0.39 eV). Harder searches on other potentials found a form over 0.05 eV lower, in the bulk or at the boundary, in none of 40 random cases, and on the faces in 1 of 40.", "lab_check": "This sort missed its lab check, of segregation energies in metals. Differences between guests' enthalpies in one metal were off by 0.43 eV, or 139% of their measured size. The median of three of our higher-energy boundaries stood for a polycrystal. Ours is the lowest site's energy at 0 K, while a measurement is made hot, and averages over many sites.", "clean_boundary": {"method": "r²SCAN", "crystal": "bcc", "sigma": 7, "disorientation_deg": 38.21, "energy_J_m2": 1.988, "excess_volume_A": 0.24, "work_of_separation_J_m2": 4.53, "roomiest_hole_radius_A": 2.08, "roomiest_hole_radius_in_the_bulk_A": 1.76, "repeat_in_coincidence_cells": 1, "found_by": "A search of 2,444 trials on interatomic potentials, ranked by the learned PET-MAD, varied the grains' slide, the boundary's number of atoms and its repeat, at the crystal's composition. r²SCAN relaxed the lowest candidates, and this is the lowest of those that ended soundly, or the simplest that ties with it."}, "in_the_perfect_crystal": [{"form": "in place of Mo", "r²SCAN": {"site_without_the_guest": {"neighbours": "14 Mo at a mean 2.91 Å", "Voronoi_volume_A3": 15.6}, "guest_to_neighbours_A": {"Mo": [2.8, 2.8, 2.81, 2.81, 2.81, 2.81, 2.81, 2.81, 3.13, 3.13, 3.13, 3.13, 3.13, 3.13]}, "guest_Voronoi_volume_A3": 16.5, "largest_move_of_the_host_A": 0.08, "guest_Bader_charge_e": -0.07}}], "at_the_boundary": [{"form": "in place of Mo, 0.9 Å from the plane (the roomiest site)", "such_places_per_nm2": 5.38, "r²SCAN": {"site_without_the_guest": {"neighbours": "12 Mo at a mean 2.96 Å", "Voronoi_volume_A3": 18.0}, "guest_to_neighbours_A": {"Mo": [2.79, 2.83, 2.86, 2.9, 2.91, 3.06, 3.1, 3.14, 3.16, 3.21, 3.24, 3.43, 3.47]}, "guest_Voronoi_volume_A3": 19.6, "largest_move_of_the_host_A": 0.21, "guest_Bader_charge_e": -0.01, "segregation_energy_eV": -0.91}}, {"form": "in place of Mo, 0.8 Å from the plane", "such_places_per_nm2": 5.38, "r²SCAN": {"site_without_the_guest": {"neighbours": "13 Mo at a mean 2.92 Å", "Voronoi_volume_A3": 16.4}, "guest_to_neighbours_A": {"Mo": [2.77, 2.82, 2.84, 2.87, 2.88, 2.88, 2.9, 2.9, 3.11, 3.12, 3.15, 3.15, 3.36]}, "guest_Voronoi_volume_A3": 17.8, "largest_move_of_the_host_A": 0.18, "guest_Bader_charge_e": -0.14, "segregation_energy_eV": -0.67}}, {"form": "in place of Mo, 2.3 Å from the plane", "such_places_per_nm2": 5.38, "r²SCAN": {"site_without_the_guest": {"neighbours": "12 Mo at a mean 2.91 Å", "Voronoi_volume_A3": 17.1}, "guest_to_neighbours_A": {"Mo": [2.75, 2.77, 2.81, 2.86, 2.86, 2.95, 3.0, 3.01, 3.09, 3.23, 3.25, 3.39, 3.43]}, "guest_Voronoi_volume_A3": 18.6, "largest_move_of_the_host_A": 0.18, "guest_Bader_charge_e": -0.04, "segregation_energy_eV": -0.46}}, {"form": "in place of Mo, 0.5 Å from the plane (the tightest site)", "such_places_per_nm2": 5.38, "r²SCAN": {"site_without_the_guest": {"neighbours": "11 Mo at a mean 2.80 Å", "Voronoi_volume_A3": 15.5}, "guest_to_neighbours_A": {"Mo": [2.63, 2.67, 2.77, 2.79, 2.8, 2.82, 2.87, 2.89, 2.99, 3.03, 3.09, 3.22]}, "guest_Voronoi_volume_A3": 16.7, "largest_move_of_the_host_A": 0.16, "guest_Bader_charge_e": -0.23, "segregation_energy_eV": -0.35}}, {"form": "in place of Mo, 2.0 Å from the plane", "such_places_per_nm2": 5.38, "r²SCAN": {"site_without_the_guest": {"neighbours": "13 Mo at a mean 2.88 Å", "Voronoi_volume_A3": 15.7}, "guest_to_neighbours_A": {"Mo": [2.71, 2.79, 2.8, 2.81, 2.82, 2.86, 2.97, 2.97, 3.0, 3.01, 3.04, 3.21, 3.36]}, "guest_Voronoi_volume_A3": 17.2, "largest_move_of_the_host_A": 0.59, "guest_Bader_charge_e": -0.12, "segregation_energy_eV": -0.29}}, {"form": "in place of Mo, 1.8 Å from the plane", "such_places_per_nm2": 5.38, "r²SCAN": {"site_without_the_guest": {"neighbours": "11 Mo at a mean 2.80 Å", "Voronoi_volume_A3": 15.7}, "guest_to_neighbours_A": {"Mo": [2.64, 2.68, 2.75, 2.76, 2.82, 2.83, 2.84, 2.86, 2.97, 3.06, 3.07]}, "guest_Voronoi_volume_A3": 16.7, "largest_move_of_the_host_A": 0.13, "guest_Bader_charge_e": -0.19, "segregation_energy_eV": -0.23}}], "lowest_form": {"segregation_energy_eV": {"r²SCAN": -0.91, "PBEsol": -0.91, "RPBE": -0.94}, "agreement": "The methods agree on the sign. In r²SCAN, PBEsol and RPBE the boundary binds the guest. They span 0.03 eV, or 3% of the largest."}, "cohesion": {"method": "The cell is parted at the weakest cut that was found for the clean boundary (others may be as weak) by 13 Å of vacuum, with a dipole correction, and relaxed. The change in the work of separation is the guest's energy on the faces less that in its lowest form at the boundary (Rice and Wang's measure), so a positive one strengthens it and a negative one embrittles it. This is ideal brittle parting, with no plasticity, and it matters only as far as the guest gathers there. r²SCAN relaxed 4 of the potential's forms on the faces.", "lab_check": "This sort passed its lab check, of the sign of a guest's effect on cohesion in metals. Most of those measurements are loose, and the size of the change is unchecked.", "with_the_guest_in_its_lowest_form_on_or_just_under_either_face": {"form": "in place of Mo, 0.5 Å beyond the outermost plane of a face", "r²SCAN": {"site_without_the_guest": {"neighbours": "8 Mo at a mean 2.80 Å"}, "guest_off_that_site_A": 0.46, "guest_to_neighbours_A": {"Mo": [2.87, 2.91, 2.92, 2.96, 2.97, 3.16, 3.23, 3.36]}, "largest_move_of_the_host_A": 0.13, "guest_Bader_charge_e": -0.15, "change_in_work_function_eV": 0.06, "segregation_energy_eV": -2.48}, "change_in_work_of_separation_eV_per_guest": {"r²SCAN": -1.57, "PBEsol": -1.56, "RPBE": -1.5}, "at_this_coverage": {"r²SCAN": {"J_m2": -0.27, "percent_of_the_clean_work": -6.0}}, "agreement": "The methods agree on the sign. In r²SCAN, PBEsol and RPBE it lowers the work of separation of the boundary. They span 0.07 eV, or 4% of the largest."}, "with_the_guest_left_where_that_cut_finds_it": {"form": "in place of Mo, in the outermost plane of a face", "r²SCAN": {"site_without_the_guest": {"neighbours": "10 Mo at a mean 2.85 Å"}, "guest_off_that_site_A": 0.63, "guest_to_neighbours_A": {"Mo": [2.83, 2.87, 2.88, 2.89, 3.11, 3.11, 3.16, 3.19, 3.49]}, "largest_move_of_the_host_A": 0.12, "guest_Bader_charge_e": -0.07, "change_in_work_function_eV": -0.02, "segregation_energy_eV": -1.98}, "change_in_work_of_separation_eV_per_guest": {"r²SCAN": -1.06, "PBEsol": -1.08, "RPBE": -1.04}, "at_this_coverage": {"r²SCAN": {"J_m2": -0.18, "percent_of_the_clean_work": -4.0}}, "agreement": "The methods agree on the sign. In r²SCAN, PBEsol and RPBE it lowers the work of this parting, which isn't the easiest. They span 0.04 eV, or 4% of the largest."}}, "structure": {"about": "The lowest form at the boundary, relaxed in r²SCAN, in Å, from the guest outwards. The boundary is normal to z.", "cell": [[7.276, 6.806, 0.0], [-6.367, 6.806, 0.0], [0.0, 0.0, 25.746]], "atoms": "In 0.00 0.00 0.00; Mo -0.95 2.63 -0.11; Mo 0.95 -2.19 -1.51; Mo -2.85 0.00 0.23; Mo 2.88 -0.07 0.27; Mo 0.93 -2.38 1.40; Mo 1.79 2.48 -0.12; Mo 0.92 1.93 2.24; Mo -1.80 -2.13 -1.46; Mo -0.90 -0.45 2.99; Mo -0.90 -0.18 -3.08; Mo -1.80 -2.33 1.35; Mo 0.87 2.23 -2.45; Mo -1.80 1.94 2.25; Mo 1.83 -0.45 2.99; Mo 1.83 -0.18 -3.07; Mo -1.85 2.22 -2.44; Mo -0.03 -4.32 -0.12; Mo -3.66 2.51 -0.11; Mo 3.66 -2.10 -1.44; Mo 3.65 -2.36 1.40; Mo 0.02 4.46 1.39; Mo 3.66 1.94 2.23; Mo -3.64 -0.45 2.97; Mo -3.64 -0.18 -3.05; Mo 0.01 -2.57 -4.00; Mo 0.03 -2.89 3.87; Mo 3.61 2.23 -2.44; Mo 0.03 4.70 -1.44; Mo 0.03 1.47 4.72; Mo -2.75 -4.30 -0.12; Mo 0.00 1.79 -4.85; Mo -4.52 -2.13 -1.44; Mo -0.94 -4.59 -2.44; Mo -4.54 -2.38 1.37; Mo -4.54 1.94 2.23; Mo -5.42 -0.05 0.25; Mo -0.90 -4.87 2.23; Mo -2.73 -2.57 -3.98; Mo 4.56 -0.45 2.99; Mo 4.55 -0.18 -3.05; Mo 5.48 -0.04 0.23; Mo 2.74 -2.57 -4.00; Mo 1.79 -4.59 -2.43; Mo -2.70 -2.89 3.86; Mo 2.76 -2.90 3.88; Mo -0.88 3.92 3.88; Mo -2.71 1.47 4.71; Mo 2.76 1.47 4.71; Mo 0.93 -0.95 5.53; Mo 0.91 -0.63 -5.65; Mo 1.85 3.91 3.87; Mo -2.73 1.79 -4.85; Mo 2.73 1.79 -4.85; Mo -1.80 -0.95 5.52; Mo -0.91 4.25 -3.99; Mo -1.82 -0.63 -5.64; Mo 1.82 4.24 -3.98; Mo 3.65 -0.95 5.53; Mo 3.63 -0.63 -5.64; Mo -6.36 -0.45 2.97; Mo 0.91 -5.02 -4.85; Mo -6.36 -0.17 -3.04; Mo 0.93 -5.34 4.71; Mo -4.53 -0.95 5.52; Mo -1.82 -5.02 -4.85; Mo -0.92 -3.05 -6.50; Mo -4.55 -0.63 -5.64; Mo -0.89 -3.40 6.38; Mo 0.93 3.41 6.38; Mo -1.79 -5.34 4.71; Mo -0.89 0.97 7.25; Mo 1.81 -3.05 -6.51; Mo -1.80 3.41 6.39; Mo 1.84 -3.40 6.39; Mo -0.91 1.32 -7.36; Mo 1.84 0.97 7.25; Mo 0.90 3.76 -6.50; Mo 1.81 1.32 -7.36; Mo -1.83 3.76 -6.51; Mo 0.02 5.85 5.53; Mo -3.65 -3.05 -6.50; Mo -3.62 -3.40 6.38; Mo 0.01 -1.44 8.03; Mo -3.62 0.97 7.25; Mo -0.02 -1.10 -8.18; Mo -3.64 1.32 -7.36; Mo -0.01 6.18 -5.64; Mo -2.72 -1.44 8.03; Mo 2.74 -1.44 8.03; Mo 4.57 0.97 7.25; Mo 2.71 -1.10 -8.18; Mo -2.74 -1.10 -8.18; Mo 4.54 1.32 -7.36; Mo 0.00 -5.49 -7.36; Mo 0.02 -5.83 7.25; Mo 0.01 2.89 8.89; Mo -0.02 3.27 -9.01; Mo -0.90 5.37 8.03; Mo 0.89 -3.54 -9.01; Mo -2.72 2.89 8.89; Mo 2.74 2.89 8.89; Mo 0.92 -3.92 8.89; Mo -5.44 -1.44 8.03; Mo -1.84 -3.54 -9.01; Mo -1.81 -3.92 8.89; Mo 5.44 -1.10 -8.18; Mo -5.47 -1.10 -8.18; Mo 0.91 0.51 9.86; Mo 2.71 3.27 -9.01; Mo -2.75 3.27 -9.01; Mo 0.91 0.84 -9.91; Mo -1.82 0.51 9.86; Mo -1.82 0.84 -9.91; Mo 3.64 0.51 9.86; Mo 3.64 0.84 -9.91; Mo -0.87 -1.91 10.42; Mo 1.86 -1.91 10.42; Mo -0.92 -1.55 -10.65; Mo -4.55 0.51 9.86; Mo 1.81 -1.55 -10.65; Mo -4.55 0.84 -9.91; Mo -3.59 -1.91 10.42; Mo -3.65 -1.55 -10.65; Mo 4.59 -1.91 10.42; Mo 0.95 4.90 10.42; Mo -0.91 -5.97 -9.91; Mo 4.54 -1.55 -10.65; Mo -0.91 -6.30 9.86; Mo -0.94 2.48 11.45; Mo 1.79 2.48 11.45; Mo -0.91 2.77 -11.51; Mo 0.90 5.26 -10.65; Mo 1.81 2.77 -11.50; Mo -0.01 -4.04 -11.51; Mo -0.03 -4.33 11.45; Mo -3.67 2.48 11.45; Mo -3.64 2.77 -11.51; Mo -2.73 -4.04 -11.51; Mo -2.76 -4.33 11.45; Mo -0.04 0.45 -12.60; Mo 2.69 0.45 -12.60; Mo -2.77 0.45 -12.60; Mo 0.93 -2.07 12.74; Mo -1.80 -2.07 12.74; Mo 3.66 -2.07 12.74; Mo 0.02 4.74 12.74; Mo -4.52 -2.07 12.74; Mo 5.41 0.45 -12.60; Mo -5.50 0.45 -12.60"}, "run_times": ["relaxations with the learned potential PET-MAD, which propose the guest's sites, 3 runs (128 to 150 atoms): 96 to 262 s each on 16 vCPUs (AMD EPYC).", "r²SCAN relaxation, 13 runs (128 to 150 atoms): 177 to 878 s each on 8 vCPUs (AMD EPYC, Intel Xeon).", "r²SCAN single point, with a search for lower electronic states, in the DFT code, 7 runs (128 to 150 atoms): 340 to 1,731 s each on 16 vCPUs (AMD EPYC, AMD EPYC 9755, Intel Xeon).", "r²SCAN single point, with a search for lower electronic states, in the DFT code, 3 runs (128 to 150 atoms): 36 to 58 s each on one H200.", "PBEsol stresses of the perfect crystal, for its lattice, in the DFT code (1 atoms): 5 s on 16 vCPUs (AMD EPYC).", "PBEsol single point, with a search for lower electronic states, in the DFT code, 3 runs (128 to 150 atoms): 144 to 468 s each on 16 vCPUs (AMD EPYC, Intel Xeon).", "RPBE stresses of the perfect crystal, for its lattice, in the DFT code (1 atoms): 4 s on 16 vCPUs (AMD EPYC).", "RPBE single point, with a search for lower electronic states, in the DFT code, 3 runs (128 to 150 atoms): 100 to 393 s each on 16 vCPUs (AMD EPYC).", "PBEsol single point, with a search for lower electronic states, in the DFT code, 2 runs (150 atoms): 22 to 25 s each on one H200.", "RPBE single point, with a search for lower electronic states, in the DFT code, 2 runs (150 atoms): 26 to 27 s each on one H200.", "r²SCAN relaxation (150 atoms): 15 s on one H200.", "r²SCAN relaxation, 5 runs (150 to 151 atoms): 417 to 636 s each on 16 vCPUs (AMD EPYC, Intel Xeon).", "r²SCAN single point, with a search for lower electronic states, in the DFT code, 2 runs (150 atoms): 77 to 84 s each on one H100.", "PBEsol single point, with a search for lower electronic states, in the DFT code, 2 runs (150 atoms): 27 to 33 s each on one H100.", "RPBE single point, with a search for lower electronic states, in the DFT code, 2 runs (150 atoms): 31 to 34 s each on one H100."]}